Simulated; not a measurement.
{"film": "amorphous Ga–Zn oxide (Ga:Zn = 5:1)", "defect": "an added O₂ molecule", "series": "O₂ molecules in amorphous Ga–Zn oxide (Ga:Zn = 5:1), from site to site", "method": "Plane-wave PAW DFT in our DFT code, at the one k-point (¼, ¼, ¼) and at the film's own fixed lattice. r²SCAN found the structures, with the middle of a smooth cutoff at 330 eV in the searches and then at 540 eV. HSE06, DD-PBE0 and HISS are single points at those structures, at 510 eV. DD-PBE0 has 1/ε∞ = 0.309 of exact exchange, by the film's calculated ε∞, and HISS is a double range-separated hybrid. An even number of electrons was relaxed without spin, and then tested for a lower magnetic state in r²SCAN, but not in the hybrids. \"HSE06, relaxed\" is no single point, but has each structure converged again in HSE06. At each charge DFT relaxed starting structures about the site. Where a first round of those gave a form of the wanted sort, with an even number of electrons, a learned potential proposed more. The lowest form of that sort was taken, which needn't be the lowest in the cell. Where hops were searched, it then settled, step by step, into any lower minimum that it reaches with its charge kept, either over less than 0.2 eV or, if that minimum is no hop away, by a way no higher than its lowest hop. The film wasn't annealed about it. The two added O stay bonded: as a molecule at 0, a superoxide at −1 and a peroxide at −2. Unlike other even forms, the molecule was relaxed with spin, as a triplet, and has to keep at least 1.4 of its spin of 2 on its own atoms. Two separate added O may lie lower, and so may the charge −4, as two oxide ions. The first starts lay within about 3.5 Å of the chosen O, and were followed wherever they relaxed to. No dispersion correction was added, which would lower a molecule's energy in the film. Its turning and rattling are treated as harmonic vibrations, which is crude in a wide void. A hop moves the defect by over 1.5 Å, or changes which anions are bonded to each other. It keeps its charge all the way, and in r²SCAN has a barrier back of at least 0.15 eV. Ways on which the charge leaves for a band weren't aimed at, and don't count. A hop may only cross the void that it's in, and leaving that can take several times as much, so the lowest doesn't show how mobile it is. It starts beside its cell's widest void, so the barriers to leaving that are probably higher than those between narrower places. Only the triplet's moves to other voids were aimed at, and at most sites only to those in which the molecule has at least 1.6 of its spin. That shuts out narrow voids, and any where it shares its spin with the film's O. A way counts if it keeps 1.4 at every minimum, though it may have less at a saddle. Splitting, or bonding to the film's O as a singlet, may be easier. A hop's barrier is r²SCAN's highest saddle over the start, with no zero-point energy or correction for images. Where it has several, those within 0.1 eV of that one were tested too, and some lower ones, as where its prefactor is large. Its rate adds the waiting time over any of them that lengthens the wait by a quarter or more in some method. An untested one may still be the slowest. A rate is along that one way, and counts no time in any minimum but the start. A hop's end may fall further. A single hop may be undone, so these aren't the activation energies of diffusion. Climbing-image nudged elastic bands (NEBs) ran towards the likeliest neighbouring minima. A saddle was sought at each hump, and any that converged was relaxed down both sides, until saddles, or NEBs with no hump, joined the two ends, or a few rounds had run. The lowest hops found are given, with each sort of end in turn. Rates are from harmonic transition-state theory with quantum modes and no thermal expansion, times Skodje and Truhlar's tunnelling factor for a parabolic barrier. A prefactor is one saddle's rate divided by exp(−barrier/kT), so it includes the zero-point energy, which the barrier leaves out. Every method's rate has r²SCAN's prefactor, in which any other mode within 15 cm⁻¹ of zero counts as 15. The modes are the whole cell's, at the lower cutoff. Structures and charges are r²SCAN's. A way that was still unjoined after a few rounds of NEBs was dropped, unless those put it under every joined hop, in which case more were run. In, Ga and Zn count as bonded to O, F or N within 2.65, 2.35 and 2.5 Å, and to Cl within 0.35 more. Two anions are bonded within 2.1 Å, or 2.3 with Cl. A metal's count of O leaves out an added O₂. Its bond to O is broken or made if it passes that length by 0.15 Å on both sides.", "film's_making": "The film is modelled by 8 cubic, periodic and stoichiometric cells of 174 atoms, with no surface and no hydrogen of their own. A learned potential cooled each from a melt, at 10 K/ps from 1,900 to 700 K, at no pressure. r²SCAN relaxed the cells to zero pressure, though a cube keeps a shear stress of about 1 GPa, and aged them: it put a vacancy (neutral, and +2) or a proton at each O, or a hydride beside each metal atom, relaxed, undid that and relaxed again, and kept any form that was over 0.04 eV lower with no O–O or metal–metal bond. A wider search can still find lower ones. A sputtered or ALD film isn't made so, and its structure may differ.", "known_errors": "At 14 sites of seven such defects in two compositions, r²SCAN's search was repeated with about twice the starts and paths. Two, of F and Cl in an O's place, found lower starts and hadn't ended. Of the others' 14 lowest barriers, eight stayed within 0.05 eV, and six fell, by 3 to 23%, so a lower hop is often missed. Converged again in cells four times as large, in r²SCAN at the lower cutoff, 13 barriers moved by 0.06 eV (root mean square; 4% of their mean), and one of them by about 20%. Another, which moves 26 atoms, didn't converge there. At the same structures, 94 r²SCAN barriers, none of them O₂'s, differed in VASP by 0.05 eV (root mean square; 4% of their mean), and the oxide ion's by 9%. Against the RPA at the same structures, 131 barriers of F, Cl, N₂ and the oxide ion differed by 8% in r²SCAN, 4% in HSE06, 5% in DD-PBE0 and 14% in HISS (root mean squares, over their mean of 1.3 eV). These defects' prefactors weren't tested, and nor was the harmonic approximation.", "lab_check": "We know of no measured barrier or rate that is surely this defect's, so these values are unchecked.", "cell": {"atoms": "Ga60 Zn12 O102", "side_Å": 12.83, "film's_density_g/cm³": 5.2}, "site": "cell 5, site 137, an O that was chosen beside its cell's widest void", "charges": [{"charge": "0", "start": {"it_is": "a triplet O₂ molecule", "bonds": ["O–O at 1.212 Å"], "its_anions": [{"atom": "O", "its_metals_(and_how_many_O_each_has)": "none", "Bader_charge_e": -0.02, "spin": 0.96}, {"atom": "O", "its_metals_(and_how_many_O_each_has)": "none", "Bader_charge_e": -0.11, "spin": 0.85}]}, "other_charges'_lowest_forms,_with_electrons_at_the_conduction_edge": {"−1": {"away_Å": 2.1, "over_this_start,_with_that_move_but_no_barrier_eV": {"r²SCAN": -0.5, "HSE06": -0.82, "DD-PBE0": -1.42, "HISS": -1.46, "HSE06, relaxed": -0.83}}, "−2": {"away_Å": 1.2, "over_this_start,_with_that_move_but_no_barrier_eV": {"r²SCAN": -1.43, "HSE06": -1.93, "DD-PBE0": -3.01, "HISS": -2.84, "HSE06, relaxed": -1.94}}}, "search": "12 relaxations at neighbouring places, 11 NEBs and 7 saddles, some of which may be the same", "hops": [{"hop": "O₂ moves to another place", "its_move_Å": 5.11, "saddles_on_the_way": 1, "film's_change": {"furthest_move": "O by 5.24 Å", "move_over_0.5_Å": "4 O, 2 Ga and 1 Zn", "bonds_broken": "3 Ga–O and 1 Zn–O", "bonds_made": "3 Ga–O and 1 Zn–O"}, "saddle": {"its_unstable_mode_moves_most": "O", "bonds": ["O–O at 1.253 Å"], "its_anions": [{"atom": "O", "its_metals_(and_how_many_O_each_has)": "Ga at 2.33 Å (4 O)", "Bader_charge_e": -0.18, "spin": 0.73}, {"atom": "O", "its_metals_(and_how_many_O_each_has)": "Ga at 2.15 Å (4 O)", "Bader_charge_e": -0.17, "spin": 0.75}], "moving_O's_metals": "Ga at 2.15 Å (4 O)", "atoms_within_3.5_Å_of_the_moving_O_xyz": "O 0.00 0.00 0.00; O 0.19 -0.92 -0.83; Ga -1.48 1.37 -0.76; O 2.15 0.61 0.90; O -2.26 -0.45 -1.12; O 0.10 2.55 -0.49; Ga 2.49 -1.00 0.25; O 1.35 -2.23 1.02; Ga -1.73 -2.21 -0.57; Ga 1.71 2.29 0.39; O -2.57 1.98 0.57; O 2.76 -0.85 -1.61; O -2.18 -2.26 1.24", "imaginary_wavenumber_cm⁻¹": 68}, "end": {"it_is": "a triplet O₂ molecule", "bonds": ["O–O at 1.210 Å"], "its_anions": [{"atom": "O", "its_metals_(and_how_many_O_each_has)": "none", "Bader_charge_e": -0.1, "spin": 0.86}, {"atom": "O", "its_metals_(and_how_many_O_each_has)": "none", "Bader_charge_e": -0.02, "spin": 0.95}]}, "end_over_the_start_eV": {"r²SCAN": 0.13, "HSE06": 0.11, "DD-PBE0": 0.07, "HISS": -0.03, "HSE06, relaxed": 0.11}, "barrier_eV": {"r²SCAN": 1.95, "HSE06": 2.23, "DD-PBE0": 2.29, "HISS": 2.41, "HSE06, relaxed": 2.12}, "barrier's_range_across_methods": {"eV": 0.46, "percent_of_their_mean": 21}, "zero-point_change_eV": 0.0, "rates": {"100 °C": {"prefactor_THz": 9.2, "log10_of_the_rate_per_second": {"r²SCAN": -13.4, "HSE06": -17.1, "DD-PBE0": -18.0, "HISS": -19.6, "HSE06, relaxed": -15.6}, "range_in_decades": 6.2}, "250 °C": {"prefactor_THz": 9.7, "log10_of_the_rate_per_second": {"r²SCAN": -5.8, "HSE06": -8.5, "DD-PBE0": -9.1, "HISS": -10.2, "HSE06, relaxed": -7.4}, "range_in_decades": 4.4}, "400 °C": {"prefactor_THz": 9.8, "log10_of_the_rate_per_second": {"r²SCAN": -1.6, "HSE06": -3.7, "DD-PBE0": -4.2, "HISS": -5.1, "HSE06, relaxed": -2.8}, "range_in_decades": 3.4}}}], "barriers_of_the_other_hops_that_were_found,_in_r²SCAN_at_the_lower_cutoff_eV": [2.56, 3.52], "notes": ["In r²SCAN, HSE06, DD-PBE0, HISS and relaxed HSE06, another charge's lowest form lies under the top of every hop that was found, so it may sooner change its charge in a film that has free electrons. Doing so in place may take more."]}], "note_on_the_runs": "A run of rough relaxations has up to four, with the time of all and the steps of the longest.", "run_times": ["rough r²SCAN relaxations of a search, in our DFT code, 3 runs (176 atoms): 1,131 to 3,556 s each on 8 vCPUs (AMD EPYC, Intel Xeon).", "rough r²SCAN bands, with their saddles and descents, in our DFT code, 11 runs (176 atoms): 257 to 9,691 s each on 8 vCPUs (AMD EPYC, AMD EPYC 9755, Intel Xeon).", "r²SCAN saddle search and single point, in our DFT code (176 atoms): 1,462 s on 16 vCPUs (Intel Xeon).", "single points in HSE06, DD-PBE0, HISS, with the search for lower states, in our DFT code, 2 runs (176 atoms): 132 to 211 s each on one H100.", "HSE06 saddle search and single point, in our DFT code (176 atoms): 101 s on one H100.", "r²SCAN relaxation and single point, in our DFT code (176 atoms): 590 s on 16 vCPUs (Intel Xeon).", "HSE06 relaxation and single point, in our DFT code (176 atoms): 53 s on one H100.", "the whole cell's rough r²SCAN force constants, by finite differences, in our DFT code, 2 runs (176 atoms): 300 to 336 s each on one H100."]}